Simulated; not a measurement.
{"material": "Pm-3m RuAl(100) on P-1 Nb₂Se₉(001)", "family": "metals on semiconductors and insulators", "design": {"substrate": "Nb2Se9", "film": "RuAl", "fit": 1}, "method": "One abrupt interface between two stoichiometric slabs in vacuum, at 0 K, with the film strained to the substrate. Indices are on the axes of each space group's standard setting. Each crystal was relaxed beforehand in r²SCAN+rVV10 in VASP. The learned potential PET-MAD ranked its faces and endings, and with D3 chose the arrangement, and but for magnetic metals and some other magnets set the film's thinning and inner displacements and each slab's far face, which DFT holds as they are. r²SCAN+rVV10 in our DFT code (PAW, 480 eV, dipole correction) relaxed up to 6 Å on each side of the interface, and the same atoms of each slab alone, for up to three pairs of endings. The values are those of the pair with the highest work of separation less the cost of its two cuts, which is the potential's less what the bare slabs gain in DFT. Band edges are those of the unstrained bulk crystals in HSE06, plus any spin–orbit shift from r²SCAN in VASP, lined up by the atoms' potentials in each slab's middle, and followed to the interface along any field there.", "check_against_measurements": {"summary": "The barriers were compared with published measurements on 249 pairs, whatever face was measured and with a pair's two barriers related by its measured gap, and were 0.45 eV off for electrons and 0.53 for holes (root mean square), with the largest misses on wide gaps. Their differences between two substrates under one metal beat predicting none, though for electrons only narrowly without the gaps of over 5 eV, but those between two metals on one substrate didn't: they were 0.44 eV off against 0.38, though 70% of those measured at 0.2 eV or more had the right sign. The works were compared with those of 62 pairs, mostly from liquid drops on ceramics or glass and then raised by 28% (the median by which the solid metals' calculated surface energies exceed their liquids' measured surface tensions), and were 0.76 J/m² too high on average, most of all on nitrides, SiC and diamond, and their differences were worse than predicting none (1.04 against 0.54 J/m²). The dipole is unchecked. Where two metals' barriers were calculated to differ by 0.65 eV or more, the measured difference was typically a third of that, so a ranking of metals is the calculation's, and may not hold in real contacts. The 25 electron barriers that were calculated at 0.6 eV or less, with 1.5 eV or more for holes, were 0.5 eV too low on average. About a fifth of the library was added after this comparison: most of its magnets, ordered alloys and semimetals, every crystal of over 24 atoms, and those with Pr, Nd or a noble gas. Eleven electron barriers with those metals, seven of them Cr's, were then 0.77 eV off, or 0.43 without Cr on BN, which was 2.2 eV too low. Three more were stopped unfinished.", "properties": {"electron barrier": {"bar": "missed, with an error in a change of substrate of 0.63 eV, against a bar of 0.40 and 1.31 for predicting no change", "least_change_taken_as_resolved": "0.65 eV"}, "hole barrier": {"bar": "missed, with an error in a change of substrate of 0.80 eV, against a bar of 0.40 and 1.71 for predicting no change", "least_change_taken_as_resolved": "0.8 eV"}}, "failed": {"a barrier's change between two metals on one substrate": "an error of 0.44 eV, against a bar of 0.40 and 0.38 for predicting no change", "work of separation": "an error in a change of 1.04 J/m², against a bar of 0.45 and 0.54 for predicting no change"}}, "known_limit": "Against measurements of liquid metals on crystals with a gap, this method's works of separation did worse than predicting no change. They are those of ideal, clean faces, and can be many times the measured ones, above all on diamond, SiC and nitrides.", "warnings": ["Nothing tests how far the two crystals would react in time, or whether this interface could be grown. Other faces, endings or oxygen contents can give very different values."], "caution": "Some of these results are doubtful; see the notes after them.", "substrate": {"formula": "Nb2Se9", "space_group": "P-1", "lattice_lengths_A": [8.204, 8.385, 8.469], "face": "(001)", "cells_in_the_ending": 1, "outer_planes_before_relaxing": "Se₂, NbSe₂ at 2.3 Å (the cut goes through a plane of Se₄, and leaves it partly filled, with Se₂)", "on_the_relaxed_bare_face": "each element's outermost atom lies at a depth of 0.0 Å for Se and 1.8 Å for Nb", "hse06_gap_eV": 1.49, "r2scan_rvv10_gap_without_spin_orbit_coupling_eV": 0.92, "spin_orbit_coupling_included": true, "bare_ionisation_energy_eV": 5.97, "bare_electron_affinity_eV": 4.48}, "film": {"formula": "RuAl", "space_group": "Pm-3m", "lattice_lengths_A": [2.979, 2.979, 2.979], "face": "(100)", "cells_in_the_ending": 1, "outer_planes_before_relaxing": "Ru, Al at 1.5 Å, Ru at 3.0 Å", "on_the_relaxed_bare_face": "each element's outermost atom lies at a depth of 0.0 Å for Ru and 1.5 Å for Al", "note": "The lattice lengths are the unstrained crystal's, and the bare levels the strained film's.", "bare_work_function_eV": 4.61}, "fit": "8 cells of RuAl(100) on 1 of Nb₂Se₉(001), with [01-1] along [100], in 68.7 Å² and 130 atoms; the film is strained by +0.6% and −3.8% in the plane and +1.8% along its normal", "values": {"electron_barrier_eV": 0.92, "hole_barrier_eV": 0.56, "work_of_separation_J_per_m2": 4.15, "shortest_distance_across_A": 2.42, "interface_dipole_eV": -0.8}, "standard_errors": {}, "definitions": {"electron_barrier_eV": "The substrate's conduction edge less the Fermi level.", "hole_barrier_eV": "The Fermi level less the substrate's valence edge.", "work_of_separation_J_per_m2": "The energy to part the interface into two relaxed slabs, with the film still strained.", "shortest_distance_across_A": "The shortest distance between an atom of the substrate and one of the film.", "interface_dipole_eV": "How far joining raises the film's levels against the substrate's, from where a common vacuum level puts them."}, "search": ["the learned potential PET-MAD, with D3's dispersion, relaxed 32 placings of 2 pairs of endings, and has a work of separation of 4.26 J/m² for this one", "Nb₂Se₉ ends, before relaxing and in one cell of its face, in Se₂, NbSe₂ at 2.3 Å (the cut goes through a plane of Se₄, and leaves it partly filled, with Se₂)", "RuAl ends, before relaxing and in one cell of its face, in Ru, Al at 1.5 Å, Ru at 3.0 Å"], "other_endings": [], "bonding": "shortest distance across 2.42 Å (Ru–Se, the film's atom first); contacts within 1.17 times their covalent radii and 0.7 Å of both atoms' shortest: Ru–Se 29.1 per nm² at 2.42–2.66 Å, Ru–Nb 5.8 per nm² at 2.54–2.72 Å, Al–Nb 1.5 per nm² at 3.08 Å", "structure": {"cell_A": [[8.204, 0.0, 0.0], [-0.328, 8.379, 0.0], [0.0, 0.0, 51.2]], "symbols": "Se Se Se Se Nb Se Se Se Nb Se Se Se Se Nb Se Se Se Se Se Nb Se Se Se Se Nb Se Se Se Se Se Nb Se Se Se Se Nb Se Se Se Se Se Nb Se Se Se Se Nb Se Se Se Se Se Nb Se Se Se Se Nb Se Se Se Nb Se Se Se Se Al Ru Al Ru Al Ru Al Ru Al Ru Al Ru Al Ru Al Ru Al Ru Al Ru Al Ru Al Ru Al Ru Al Ru Al Ru Al Ru Al Ru Al Ru Al Ru Al Ru Al Ru Al Ru Al Ru Al Ru Al Ru Al Ru Al Ru Al Ru Al Ru Al Ru Al Ru Al Ru", "substrate_atoms": 66, "positions_from_the_learned_potential_A": [[4.67, 4.09, 6.69], [6.63, 2.85, 6.73], [1.27, 1.84, 8.77], [4.17, 0.46, 8.61], [5.07, 2.66, 8.73], [2.61, 3.65, 9.45], [7.26, 2.11, 10.01], [1.62, 7.34, 10.94], [2.87, 1.46, 10.93], [5.16, 2.91, 11.28], [0.77, 2.37, 12.21], [3.61, 7.69, 12.08], [7.1, 7.56, 12.86], [1.73, 0.14, 13.28], [2.81, 2.48, 13.4], [6.26, 0.4, 14.5], [1.56, 6.19, 14.7], [5.1, 5.22, 14.72], [7.13, 4.11, 14.81], [7.18, 6.67, 15.46], [0.46, 0.72, 15.58], [2.6, 8.11, 15.6], [2.4, 3.19, 17.0], [4.87, 2.21, 17.02], [6.03, 4.63, 17.14], [6.08, 7.2, 17.78], [-0.09, 6.08, 17.87], [3.45, 5.12, 17.9], [7.28, 2.52, 18.1], [2.61, 0.33, 19.26], [3.59, 2.77, 19.32], [6.09, 3.76, 19.73], [1.4, 3.68, 20.46], [4.57, 0.6, 20.47], [8.08, 0.53, 21.2], [2.38, 1.51, 21.62], [3.36, 3.96, 21.67], [6.89, 1.77, 22.84], [2.19, 7.55, 23.03], [5.73, 6.58, 23.06], [7.77, 5.47, 23.15], [7.82, 8.04, 23.79], [1.1, 2.08, 23.92], [3.57, 1.1, 23.94], [3.04, 4.55, 25.33], [5.51, 3.57, 25.35], [6.66, 5.99, 25.48], [7.04, 0.18, 26.12], [0.54, 7.45, 26.21], [4.09, 6.48, 26.24], [7.92, 3.88, 26.43], [3.3, 1.73, 27.69], [4.25, 4.17, 27.65], [6.74, 5.12, 28.08], [1.97, 4.99, 28.69], [5.24, 2.08, 28.92], [0.93, 1.53, 30.09], [3.04, 3.0, 30.04], [3.91, 5.52, 29.88], [7.19, 7.58, 32.62], [4.27, 2.04, 32.12], [1.29, 1.29, 32.56], [1.84, 4.39, 32.13], [5.08, 5.3, 32.74], [7.27, 3.17, 32.74], [2.88, 7.51, 32.74], [5.28, 1.17, 44.51], [5.2, 3.26, 43.2], [5.28, 1.17, 41.65], [5.2, 3.26, 40.17], [5.28, 1.17, 38.66], [5.2, 3.26, 37.15], [5.31, 1.15, 35.71], [5.19, 3.25, 34.06], [1.18, 1.17, 44.51], [1.1, 3.26, 43.2], [1.18, 1.17, 41.65], [1.1, 3.26, 40.17], [1.18, 1.17, 38.67], [1.09, 3.26, 37.16], [1.18, 1.16, 35.67], [1.07, 3.28, 34.12], [2.98, 7.45, 44.51], [3.23, 1.17, 43.2], [2.98, 7.45, 41.65], [3.23, 1.17, 40.17], [2.98, 7.45, 38.67], [3.23, 1.17, 37.16], [3.0, 7.44, 35.72], [3.28, 1.14, 34.15], [5.12, 5.36, 44.51], [5.03, 7.45, 43.2], [5.12, 5.36, 41.65], [5.03, 7.45, 40.17], [5.11, 5.35, 38.67], [5.03, 7.45, 37.17], [5.12, 5.35, 35.67], [5.07, 7.38, 34.06], [7.09, 7.45, 44.51], [7.33, 1.17, 43.2], [7.08, 7.45, 41.65], [7.33, 1.17, 40.17], [7.08, 7.45, 38.67], [7.34, 1.17, 37.17], [7.07, 7.44, 35.76], [7.36, 1.14, 34.14], [1.01, 5.36, 44.51], [0.93, 7.45, 43.2], [1.01, 5.36, 41.65], [0.93, 7.45, 40.17], [1.02, 5.36, 38.66], [0.94, 7.46, 37.18], [1.0, 5.38, 35.7], [0.9, 7.49, 34.17], [3.15, 3.26, 44.51], [3.06, 5.36, 43.2], [3.15, 3.26, 41.65], [3.06, 5.36, 40.17], [3.15, 3.26, 38.67], [3.07, 5.36, 37.15], [3.15, 3.27, 35.7], [3.03, 5.37, 34.03], [7.25, 3.26, 44.51], [7.17, 5.36, 43.2], [7.25, 3.26, 41.65], [7.17, 5.36, 40.17], [7.25, 3.26, 38.67], [7.17, 5.35, 37.17], [7.24, 3.28, 35.71], [7.12, 5.38, 34.08]], "relaxed_positions_A": [[4.67, 4.09, 6.69], [6.63, 2.85, 6.73], [1.27, 1.84, 8.77], [4.17, 0.46, 8.61], [5.07, 2.66, 8.73], [2.61, 3.65, 9.45], [7.26, 2.11, 10.01], [1.62, 7.34, 10.94], [2.87, 1.46, 10.93], [5.16, 2.91, 11.28], [0.77, 2.37, 12.21], [3.61, 7.69, 12.08], [7.1, 7.56, 12.86], [1.73, 0.14, 13.28], [2.81, 2.48, 13.4], [6.26, 0.4, 14.5], [1.56, 6.19, 14.7], [5.1, 5.22, 14.72], [7.13, 4.11, 14.81], [7.18, 6.67, 15.46], [0.46, 0.72, 15.58], [2.6, 8.11, 15.6], [2.4, 3.19, 17.0], [4.87, 2.21, 17.02], [6.03, 4.63, 17.14], [6.08, 7.2, 17.78], [-0.09, 6.08, 17.87], [3.45, 5.12, 17.9], [7.28, 2.52, 18.1], [2.61, 0.33, 19.26], [3.59, 2.77, 19.32], [6.09, 3.76, 19.73], [1.4, 3.68, 20.46], [4.57, 0.6, 20.47], [8.08, 0.53, 21.2], [2.38, 1.51, 21.62], [3.36, 3.96, 21.67], [6.89, 1.77, 22.84], [2.19, 7.55, 23.03], [5.73, 6.58, 23.06], [7.77, 5.47, 23.15], [7.82, 8.04, 23.79], [1.1, 2.08, 23.92], [3.57, 1.1, 23.94], [3.04, 4.55, 25.33], [5.51, 3.57, 25.35], [6.66, 5.99, 25.48], [7.04, 0.18, 26.12], [0.54, 7.45, 26.21], [4.09, 6.48, 26.24], [7.92, 3.88, 26.43], [3.27, 1.75, 27.65], [4.24, 4.17, 27.64], [6.74, 5.13, 28.08], [2.0, 5.01, 28.74], [5.23, 2.04, 28.87], [0.98, 1.38, 30.08], [3.03, 2.94, 30.03], [3.98, 5.46, 29.9], [7.18, 7.6, 32.58], [4.39, 1.97, 32.07], [1.27, 1.3, 32.57], [1.81, 4.36, 32.08], [5.05, 5.26, 32.79], [7.27, 3.16, 32.77], [2.85, 7.49, 32.74], [5.27, 1.17, 44.55], [5.18, 3.26, 43.24], [5.27, 1.17, 41.68], [5.18, 3.26, 40.21], [5.27, 1.17, 38.69], [5.19, 3.27, 37.17], [5.29, 1.14, 35.72], [5.18, 3.21, 34.09], [1.17, 1.17, 44.55], [1.08, 3.26, 43.24], [1.17, 1.17, 41.68], [1.08, 3.26, 40.21], [1.17, 1.17, 38.71], [1.08, 3.26, 37.17], [1.17, 1.16, 35.64], [1.09, 3.29, 34.15], [2.97, 7.45, 44.55], [3.22, 1.16, 43.24], [2.97, 7.45, 41.68], [3.22, 1.17, 40.21], [2.97, 7.45, 38.7], [3.22, 1.16, 37.16], [2.99, 7.44, 35.68], [3.27, 1.17, 34.13], [5.1, 5.36, 44.55], [5.02, 7.45, 43.24], [5.1, 5.35, 41.68], [5.02, 7.45, 40.21], [5.1, 5.35, 38.7], [5.01, 7.43, 37.19], [5.1, 5.35, 35.64], [5.07, 7.4, 34.05], [7.07, 7.45, 44.55], [7.32, 1.16, 43.24], [7.07, 7.45, 41.68], [7.32, 1.17, 40.21], [7.08, 7.45, 38.7], [7.34, 1.18, 37.19], [7.05, 7.43, 35.76], [7.33, 1.12, 34.16], [1.0, 5.36, 44.55], [0.92, 7.45, 43.24], [1.0, 5.35, 41.68], [0.92, 7.45, 40.21], [1.0, 5.36, 38.69], [0.93, 7.47, 37.19], [0.99, 5.38, 35.72], [0.86, 7.48, 34.17], [3.14, 3.26, 44.55], [3.05, 5.35, 43.24], [3.13, 3.26, 41.68], [3.05, 5.36, 40.21], [3.13, 3.26, 38.69], [3.06, 5.36, 37.17], [3.14, 3.28, 35.71], [2.99, 5.36, 34.04], [7.24, 3.26, 44.55], [7.15, 5.35, 43.24], [7.24, 3.26, 41.68], [7.15, 5.36, 40.21], [7.24, 3.26, 38.7], [7.14, 5.35, 37.19], [7.22, 3.28, 35.69], [7.14, 5.39, 34.07]], "largest_force_eV_per_A": 0.054}, "notes_on_the_results": {"warnings": ["The slab of Nb₂Se₉ carries a field, by which its levels are put 0.13 eV lower at the interface than in its middle. The values are less sure for that.", "Alone, the slab of Nb₂Se₉ has states deep in its gap, as a face that isn't fully reconstructed does. Its bare levels, the dipole and the work may therefore be far from a real surface's, and so may the line-up where the crystals hardly bond.", "The joined cell has rearranged, moving an atom of Se in Nb₂Se₉ by 4.2 Å, and another search could end elsewhere.", "The crystals have begun to react or mix, and the values include that. These atoms have lost at least half of their shortest bonds to their own crystal, and are bonded to the other: 4 Se of Nb₂Se₉ (from Se to Ru).", "Alone, the slab of Nb₂Se₉ has rearranged, moving an atom of Se by 1.2 Å. Its bare levels are that slab's, and the work is measured against it."]}, "run_times": ["structure search with the learned potential PET-MAD and D3 (130 atoms): 300 s on 16 vCPUs (AMD EPYC).", "r²SCAN+rVV10 potentials and edges of a bulk crystal in our DFT code (22 atoms): 24 s on 16 vCPUs (AMD EPYC).", "HSE06 band edges of a bulk crystal in our DFT code (22 atoms): 25 s on 60 vCPUs (AMD EPYC).", "r²SCAN+rVV10 relaxation of a slab in our DFT code, 3 runs (64 to 130 atoms): 116 to 416 s each on 16 vCPUs (AMD EPYC, Intel Xeon).", "r²SCAN+rVV10 single point of a slab in our DFT code, 3 runs (64 to 130 atoms): 32 to 770 s each on 16 vCPUs (AMD EPYC, Intel Xeon)."]}